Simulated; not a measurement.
{"property": "migration barrier, by several methods", "host": "Si", "host_structure": "diamond-cubic", "defect": "interstitial F", "charge": 1, "unpaired_electrons": 0, "definition": "The highest point of the lowest path that was found on which the guest can travel without end in at least one direction, counted from the defect's lowest form (a form is a relaxed local minimum), at a fixed charge and spin. As for diffusion in equilibrium, the path needn't pass through that form, though a guest that starts there has to get out of it first. The guest may take a host atom's site while that atom stays beside it (within 3.3 Å for the lowest form, unless the path has a lower one, and about 4.7 Å on the way, or 0.3 Å more in the larger cell). It leaves out the energy to form the defect, and any trapping at others. That path is r²SCAN's, for travel in all three dimensions. A rough first look in r²SCAN tried the charges +1 and −1. This one was taken as the lowest of those over part of the gap. It needn't be the stable one at a given Fermi level.", "in_every_method": "The structures are r²SCAN's, in fixed supercells on the host's r²SCAN lattice, and the other methods' values are at those. A method shares the doubts of those that it builds on. There is no zero-point, thermal or spin–orbit term, and the two functionals have no added dispersion term. The values are for supercells with no spin polarisation, and a state with opposite moments on two parts of the defect can be lower. A charged cell has a uniform background, and no correction, which would nearly cancel in a barrier.", "check_against_measurements": "The measured barriers were of guests and vacancies, mostly in silicon, all under 2.1 eV, and none of a halogen. RPA+ and CCSD(T) came no nearer than r²SCAN. The search can miss a lower form or path, which no later method would mend, and a measured barrier can include trapping or be along a harder direction.", "methods": [{"method": "r²SCAN", "program": "dft", "how": "Plane-wave PAW DFT, on the host's r²SCAN lattice, with the supercell fixed and all atoms free. Forms were relaxed from many starts and joined by climbing-image elastic bands, in r²SCAN at 420 eV, in 64 sites with 2×2×2 k-points. The search then went on from its low forms and hops in 216 sites with one mean-value k-point. In all it took 57 relaxations and 57 bands in r²SCAN. r²SCAN's barrier is from single points on the deciding structures, at 520 eV with 2×2×2 k-points. Those runs were made earlier, and aren't among the times below.", "known_error": "It missed 20 measured barriers in covalent semiconductors by 0.11 eV on average (at worst 0.75 too low).", "doubts": ["Some of these results are doubtful; see the notes after them."], "barrier_eV": 1.7, "notes_on_the_results": {"doubts": ["At the lowest form or the saddle a carrier is only weakly bound, and spreads over much of the supercell."]}}, {"method": "HSE06", "program": "dft", "how": "r²SCAN's value, plus the change from r²SCAN to HSE06 in self-consistent single points, in 64 sites at 520 eV with 2×2×2 k-points.", "known_error": "It missed 20 measured barriers in covalent semiconductors by 0.14 eV on average (at worst 0.76 too low).", "barrier_eV": 2.03}, {"method": "RPA+ on r²SCAN's orbitals", "program": "dft", "how": "r²SCAN's value, plus the change from r²SCAN to exact exchange with random-phase correlation and a local short-range correction, evaluated once on r²SCAN's orbitals. That is for the whole cell of 64 sites at 500 eV, without the cores' correlation, at the one k-point (½, ½, 0).", "known_error": "It missed 19 measured barriers in covalent semiconductors by 0.11 eV on average (at worst 0.78 too low). Another k-point moved its change by up to 0.24 eV in a test with a small gap, and by 0.03 or less in four others.", "doubts": ["Some of these results are doubtful; see the notes after them."], "barrier_eV": 1.87, "each_run_with_its_scf": ["6.6 minutes on 32 vCPUs, with 13 GiB", "6.1 minutes on 32 vCPUs, with 13 GiB"], "notes_on_the_results": {"doubts": ["r²SCAN's gap at that k-point is only 0.23 eV in one structure, and the RPA is unsure at small gaps."]}}, {"method": "RPA+ on HSE06's orbitals", "program": "dft", "how": "HSE06's value, plus the change from HSE06 to exact exchange with random-phase correlation and a local short-range correction, evaluated once on HSE06's orbitals. That is for the whole cell of 64 sites at 500 eV, without the cores' correlation, at the one k-point (½, ½, 0).", "known_error": "It missed 20 measured barriers in covalent semiconductors by 0.11 eV on average (at worst 0.77 too low). Other k-points moved its change by up to 0.05 eV in five hops in Si and Ge.", "doubts": ["Some of these results are doubtful; see the notes after them."], "barrier_eV": 1.89, "each_run_with_its_scf": ["6.4 minutes on 32 vCPUs, with 18 GiB", "6.5 minutes on 32 vCPUs, with 17 GiB"], "notes_on_the_results": {"doubts": ["HSE06's gap at that k-point is only 0.46 eV in one structure, and the RPA is unsure at small gaps.", "The program warned of gap_may_close, as given below."]}}, {"method": "CCSD(T) embedded in RPA+", "program": "dft", "how": "The value in RPA+ on HSE06's orbitals, plus the change when coupled cluster with singles, doubles and perturbative triples replaces it for 58 electrons on and around 1 F and 9 Si, in the same cell and at the same k-point. It keeps about 8 to 11 virtual natural orbitals for each occupied one, with an MP2 correction for more. The rest of the crystal stays in RPA+.", "known_error": "It missed 20 measured barriers in covalent semiconductors by 0.11 eV on average (at worst 0.73 too low). A larger region or more virtual orbitals moved it by up to 0.03 eV in five simple closed-shell hops.", "doubts": ["Some of these results are doubtful; see the notes after them."], "barrier_eV": 1.76, "each_run_with_its_scf_and_rpa": ["25.7 minutes on 32 vCPUs, with 39 GiB", "27.1 minutes on 32 vCPUs, with 38 GiB"], "notes_on_the_results": {"doubts": ["The region's orbitals weren't clearly set apart from the rest in both structures, so the two regions may not be alike.", "The program warned of gap_may_close, as given below."]}}], "warnings_in_those_runs": {"gap_may_close": "In an SCF for embedding: The band gap may be spurious or overestimated because this calculation uses exact exchange with too few k-points.", "correlation_precision": "With these settings, the correlated method runs partly below double precision."}, "structures": {"about": "r²SCAN's places in the smaller cell, in Å, of the atoms near the change, at the minimum and then at the saddle, where like atoms are paired by nearness. The saddle needn't lie beside the minimum, so the arrows needn't show a single hop, and an atom's periodic image may be nearer to the guest than the place that is shown. A star marks CCSD(T)'s region.", "unit_cell_ang": [[5.444, 0.0, 0.0], [0.0, 5.444, 0.0], [0.0, 0.0, 5.444]], "supercell_ang": [[0.0, -10.888, 0.0], [-10.888, 0.0, 0.0], [0.0, 0.0, -10.888]], "atoms": ["F* 0.00 0.00 0.00 → 0.37 -1.38 0.43", "Si* -1.11 -0.84 -1.05 → -0.77 -0.74 -0.71", "Si* 0.89 1.15 0.95 → 0.68 1.05 0.75", "Si* 2.05 -0.50 2.11 → 1.99 -0.45 2.05", "Si* 1.91 -3.23 -0.72 → 1.93 -3.23 -0.76", "Si* -0.78 -3.23 1.98 → -0.83 -3.23 1.99", "Si* 0.55 -1.99 -2.21 → 0.56 -1.94 -2.24", "Si* -2.26 -1.98 0.62 → -2.30 -1.94 0.62", "Si* 3.28 -1.86 0.63 → 3.28 -1.85 0.63", "Si* 0.57 -1.86 3.35 → 0.57 -1.85 3.34", "Si 2.01 2.29 -0.73 → 1.94 2.25 -0.78", "Si -0.80 2.28 2.07 → -0.85 2.25 2.00", "Si 0.57 -4.60 0.63 → 0.55 -4.57 0.62", "Si -2.22 0.86 -2.16 → -2.08 0.87 -2.02"]}, "run_times": ["r²SCAN single point, in the DFT code, 2 runs (65 atoms): 11 s each on 16 vCPUs (AMD EPYC).", "HSE06 single point, in the DFT code, 2 runs (65 atoms): 96 to 124 s each on 16 vCPUs (AMD EPYC).", "RPA+ single point on r²SCAN's orbitals, in the DFT code, 2 runs (65 atoms): 367 to 397 s each on 32 vCPUs (AMD EPYC).", "RPA+ single point on HSE06's orbitals, in the DFT code, 2 runs (65 atoms): 384 to 392 s each on 32 vCPUs (AMD EPYC).", "CCSD(T) within RPA+ single point on HSE06's orbitals, in the DFT code, 3 runs (65 atoms): 1,544 to 1,761 s each on 32 vCPUs (AMD EPYC)."]}